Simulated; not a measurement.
{"formula": "Y3Ga5TiO14", "space_group": "P321", "property": "lattice thermal conductivity", "of": {"temperature_K": 300}, "method": {"name": "harmonic phonons by finite displacements in r²SCAN", "program": "Our DFT code for the forces and phonopy 4.13 for the interpolation, with our own scripts for the force constants and sums", "known_error": "In our tests of r²SCAN, 11 of 136 crystals with a measured structure had an imaginary mode, and in 7 crystals whose lowest mode was at 20i to 73i cm⁻¹, VASP's lay within 9 cm⁻¹ of it."}, "notes": ["The remaining notes are on the crystal's structure and ground state.", "In a wide-gap oxide of Ti, V, Nb, Ta, Mo or W, the gap in r²SCAN is typically 0 to 15% below the measured edge of absorption, by our tests."], "caution": "Some of these results are doubtful; see the notes after them.", "structure": {"cell": {"a": 7.952, "c": 5.037}, "sites": [["Y", "3e", 0.422, 0, 0], ["Ga", "2d", "1/3", "2/3", 0.4629], ["Ga", "3f", 0.76, 0, 0.5], ["Ti", "1a", 0, 0, 0], ["O", "2d", "1/3", "2/3", 0.8203], ["O", "6g", 0.0664, 0.2206, 0.76], ["O", "6g", 0.1334, 0.674, 0.2875]], "relaxed_in": "r²SCAN", "starting_structure": "a guess, made by putting other elements into a known structure and scaling its cell"}, "values": {"conductivity_W_per_m_K": null}, "ground_state": {"method": "r²SCAN", "program": "our DFT code", "energy_above_hull_meV_per_atom": 54, "magnetic_order": "none"}, "notes_on_the_results": {"notes": ["No conductivity was calculated, since the Boltzmann equation needs every phonon to be real.", "There are imaginary modes at 1 of the 4 wavevectors that were calculated. The lowest calculated mode is 71i cm⁻¹ at Γ. It has 69% of its kinetic energy on O and 30% on Y. O moves furthest. So the crystal would distort at 0 K, unless zero-point motion prevents it. Heat can make such a structure stable, which harmonic phonons can't show."]}, "run_times": {"this_property": ["Our DFT code, r²SCAN single point (23 atoms, 72 k-points): 14 s on 4 vCPUs (AMD EPYC).", "Our DFT code, r²SCAN single point, 109 runs: from 8 s (23 atoms, 72 k-points) to 45 s (46 atoms, 36 k-points) on 16 vCPUs, summing to 39 min.", "Our DFT code, r²SCAN DFPT permittivity and Born charges with their ground state (23 atoms, 36 k-points, further k-points of its own for the field's response): 15 s on 16 vCPUs (Intel Xeon).", "phonopy, phonon spectrum and thermal properties from given force constants (23 atoms): 7 s on 4 vCPUs (AMD EPYC).", "phonopy, phonon density of states from given force constants (23 atoms): 3 s on 4 vCPUs (AMD EPYC).", "Together these used 11 vCPU-hours."]}}